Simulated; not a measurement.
{"title": "Ordered monolayers of R–SO₃H (R = butyl) on bare RuO₂(110)", "method": "Plane-wave PAW DFT in VASP 6.6.1, at 0 K with no vibrations. rev-vdW-DF2 relaxed the structures, and r²SCAN+rVV10, optB88-vdW and BEEF-vdW are single points on those. The three vdW-DFs use VASP's recommended PAW datasets at 500 eV, and r²SCAN+rVV10 harder ones at 600 eV. The single points have real-space projectors, a dipole correction and on a metal a finer mesh of k-points than the relaxations. Smearing is Gaussian, of 0.15 eV on a metal and otherwise 0.03, and energies are extrapolated to none. At each density, rigid molecules with extended chains were packed from random starts, the learned potential PET-MAD-S with D3 relaxed and varied the best of those, and DFT relaxed the lowest few. The free molecule is the lowest of up to four conformers, with its chain extended. A second search on the potential began from the lowest arrangements of the heads and their protons that it had found with ethyl tails. Where a layer seemed to lie too high it had a further start, which was built from a like layer with another tail or on a like face, or came from a longer search on the potential.", "known_errors": "This kind of calculation missed our marks against measured monolayers, each of which was compared at its measured density, or else at the one with the lowest energy per molecule. For 33 layers the change of work function was off by 0.5 to 0.6 eV (69 to 87%, by the functional), mostly too negative, which is about as poor as guessing one value. Only 8 of those were measured from a clean face, and there rev-vdW-DF2 was off by 0.4 eV (56%). The tilts of 22 were off by 23° (109%), mostly too large. The thicknesses of 13 were off by 18%, and the densities of 18 by 19%, both mostly too small. The energies are unchecked. A second, harder search of 55 random layers found a packing over 0.1 eV lower for 3 of them, by up to 0.3 eV (16%). It moved their changes of work function, which depend strongly on the packing, by about 0.14 eV (12%) on average, and by up to 1.6 eV. Finer k-points moved 16 layers' energies by at most 0.02 eV (0.3% on average). The layer is a perfect crystal with at most three molecules in its cell, on a flat face. So small a cell can space the heads unevenly, which overstates a layer's crowding. A real layer has disordered chains, domains and pinholes, and may rebuild the face, as thiolates do on Cu, Ag and Au by binding adatoms. The search started from the stated form of the head, with acidic protons free to move, so another form may be lower. No barrier to forming the layer, or to its falling apart, was calculated. The energies leave out the entropy that a gas loses on binding, and any solvent, so they don't by themselves say which density forms. ", "face": {"name": "bare RuO₂(110)", "made": "The slab was cut from the bulk crystal, with 3 trilayers. The lowest is held at the bulk's places. It keeps the lattice constants of r²SCAN+rVV10, and was relaxed again in each layer's own cell.", "caveat": "This slab's lowest state is magnetic in r²SCAN+rVV10, and more weakly so in RPBE, which wasn't checked against a measurement. The values here are with no spin."}, "molecule": {"formula": "C₄H₁₀O₃S", "smiles": "OS(=O)(=O)CCCC", "R": "butyl"}, "equation": "R–SO₃H → RSO₃* + H*", "notation": "* marks what is on the face, and a negative energy is downhill from the clean face and the gas. The H* is on one of the face's anions. A tilt is from the face's normal, and the thickness runs from the clean face's highest atom to each molecule's highest, both other than H, and is averaged over the cell's molecules. The change of work function is that of the vacuum level over the face, against that under the slab.", "layers": [{"molecules_per_nm²": 5.1, "area_per_molecule_Å²": 19.6, "molecules_in_the_cell": 2, "k_points": "7×7", "energy_of_the_equation_per_molecule_eV": {"rev-vdW-DF2": -2.2, "r²SCAN+rVV10": -2.44, "optB88-vdW": -2.49, "BEEF-vdW": -1.74}, "energy_per_area_in_rev-vdW-DF2_eV_per_nm²": -11.2, "change_of_work_function_eV": {"rev-vdW-DF2": -0.88, "r²SCAN+rVV10": -0.75, "optB88-vdW": -0.86, "BEEF-vdW": -0.78}, "work_function_of_the_clean_slab_eV": {"rev-vdW-DF2": 5.68, "r²SCAN+rVV10": 5.61, "optB88-vdW": 5.75, "BEEF-vdW": 5.78}, "tilt_of_each_tail_degrees": [24, 25], "thickness_Å": 7.3, "gauche_bonds_within_the_cell's_tails": 0, "each_molecule's_bonds_to_the_face_Å": ["none", "O–Ru 2.10, O–Ru 2.10"], "packings_relaxed_with_the_potential": 479, "DFT's_other_packings_above_it_eV_per_molecule": [0.09, 0.14], "doubts": ["Some of these results are doubtful; see the notes after them."], "notes_on_the_results": {"doubts": ["Not every molecule has a bond to the face, going by distances.", "Protons moved as it relaxed. In each cell the molecules have given 1 to the face, where by the equation they give 2. The values are of the relaxed structure.", "A run with spin in rev-vdW-DF2, on the relaxations' k-points, kept 1.0 μB a cell, which the values leave out."]}}, {"molecules_per_nm²": 3.4, "area_per_molecule_Å²": 29.4, "molecules_in_the_cell": 2, "k_points": "5×6", "energy_of_the_equation_per_molecule_eV": {"rev-vdW-DF2": -2.81, "r²SCAN+rVV10": -3.09, "optB88-vdW": -3.09, "BEEF-vdW": -2.32}, "energy_per_area_in_rev-vdW-DF2_eV_per_nm²": -9.6, "change_of_work_function_eV": {"rev-vdW-DF2": 0.02, "r²SCAN+rVV10": 0.17, "optB88-vdW": 0.04, "BEEF-vdW": 0.15}, "work_function_of_the_clean_slab_eV": {"rev-vdW-DF2": 5.68, "r²SCAN+rVV10": 5.62, "optB88-vdW": 5.76, "BEEF-vdW": 5.79}, "tilt_of_each_tail_degrees": [41, 44], "thickness_Å": 5.6, "gauche_bonds_within_the_cell's_tails": 0, "each_molecule's_bonds_to_the_face_Å": ["O–Ru 2.05", "O–Ru 2.06, O–Ru 2.11"], "packings_relaxed_with_the_potential": 480, "DFT's_other_packings_above_it_eV_per_molecule": [0.02, 0.08], "doubts": ["Some of these results are doubtful; see the notes after them."], "notes_on_the_results": {"doubts": ["A run with spin in rev-vdW-DF2, on the relaxations' k-points, kept 2.0 μB a cell, which the values leave out."]}}, {"molecules_per_nm²": 2.55, "area_per_molecule_Å²": 39.2, "molecules_in_the_cell": 1, "k_points": "7×7", "energy_of_the_equation_per_molecule_eV": {"rev-vdW-DF2": -3.37, "r²SCAN+rVV10": -3.67, "optB88-vdW": -3.65, "BEEF-vdW": -2.82}, "energy_per_area_in_rev-vdW-DF2_eV_per_nm²": -8.6, "change_of_work_function_eV": {"rev-vdW-DF2": -0.28, "r²SCAN+rVV10": -0.15, "optB88-vdW": -0.25, "BEEF-vdW": -0.15}, "work_function_of_the_clean_slab_eV": {"rev-vdW-DF2": 5.68, "r²SCAN+rVV10": 5.61, "optB88-vdW": 5.75, "BEEF-vdW": 5.78}, "tilt_of_each_tail_degrees": [73], "thickness_Å": 4.0, "gauche_bonds_within_the_cell's_tails": 0, "each_molecule's_bonds_to_the_face_Å": ["O–Ru 2.10, O–Ru 2.14"], "packings_relaxed_with_the_potential": 225, "DFT's_other_packings_above_it_eV_per_molecule": [0.04, 0.04], "doubts": ["Some of these results are doubtful; see the notes after them."], "notes_on_the_results": {"doubts": ["A run with spin in rev-vdW-DF2, on the relaxations' k-points, kept 1.2 μB a cell, which the values leave out."]}}], "between_the_densities": {"molecules_per_nm²_with_the_lowest_energy_per_molecule": {"rev-vdW-DF2": 2.55, "r²SCAN+rVV10": 2.55, "optB88-vdW": 2.55, "BEEF-vdW": 2.55}, "one_density_is_within_0.05_eV_of_the_lowest_in_every_method": true, "energy_of_each_added_molecule_eV": {"from 2.55 to 3.40 per nm²": {"rev-vdW-DF2": -1.1, "r²SCAN+rVV10": -1.3, "optB88-vdW": -1.4, "BEEF-vdW": -0.8}, "from 3.40 to 5.10 per nm²": {"rev-vdW-DF2": -1.0, "r²SCAN+rVV10": -1.1, "optB88-vdW": -1.3, "BEEF-vdW": -0.6}}, "note": "An added molecule's energy is a small difference between two layers, which magnifies their errors several times."}, "structure_of_one_layer": {"molecules_per_nm²": 3.4, "cell_Å": [[-1.595, 8.712, 0.0], [-6.114, -3.485, 0.0], [0.0, 0.0, 36.0]], "atoms_Å": ["O -5.14 3.48 1.00 held", "Ru -0.80 4.36 2.23 held", "Ru -3.85 2.61 2.23 held", "O -4.94 1.02 2.23 held", "O -2.77 4.21 2.23 held", "O -5.14 3.48 3.46 held", "O -3.36 6.12 4.14", "Ru -5.13 3.50 5.40", "Ru -5.61 0.01 5.38", "O -3.16 3.64 5.37", "O -4.53 1.61 5.40", "O -3.37 6.11 6.59", "O -5.09 3.54 7.33", "Ru -3.29 6.14 8.50", "Ru -3.84 2.66 8.60", "O -4.92 1.07 8.58", "O -2.75 4.24 8.55", "O -5.14 3.55 9.91", "O -2.57 1.74 1.00 held", "Ru -4.34 -0.87 2.23 held", "Ru -1.28 0.87 2.23 held", "O -2.37 -0.73 2.23 held", "O -6.32 -1.02 2.23 held", "O -2.57 1.74 3.46 held", "O -0.78 4.37 4.14", "Ru -2.56 1.76 5.41", "Ru -3.06 -1.73 5.37", "O -0.60 1.90 5.38", "O -1.97 -0.13 5.41", "O -0.78 4.35 6.62", "O -2.55 1.79 7.35", "Ru -0.78 4.43 8.53", "Ru -1.25 0.92 8.60", "O -2.33 -0.70 8.53", "O -6.28 -0.93 8.67", "O -2.57 1.72 9.93", "O 0.00 -0.00 1.00 held", "Ru -3.37 6.10 2.23 held", "Ru -6.42 4.36 2.23 held", "O -1.39 6.24 2.23 held", "O -5.34 5.95 2.23 held", "O 0.00 -0.00 3.46 held", "O -4.34 -0.86 4.14", "Ru 0.01 0.02 5.40", "Ru -2.07 5.24 5.36", "O -5.73 5.38 5.38", "O -7.10 3.36 5.41", "O -4.35 -0.87 6.63", "O 0.04 0.09 7.34", "Ru -4.31 -0.82 8.58", "Ru -6.38 4.44 8.59", "O -1.34 6.31 8.44", "O -5.26 6.02 8.62", "O 0.02 0.03 9.67", "O -4.13 -0.58 10.61", "S -4.18 -1.50 11.87", "O -3.24 -0.96 12.83", "O -4.06 -2.91 11.53", "C -5.85 -1.24 12.47", "C -6.12 -2.08 13.71", "C -7.53 -1.85 14.26", "C -7.81 -2.75 15.46", "H -6.52 -1.49 11.63", "H -5.92 -0.16 12.66", "H -6.00 -3.14 13.45", "H -5.37 -1.85 14.49", "H -8.27 -2.05 13.47", "H -7.65 -0.79 14.54", "H -7.76 -3.81 15.17", "H -8.82 -2.57 15.88", "H -7.08 -2.58 16.27", "O -3.02 6.13 10.54", "S -2.12 5.26 11.39", "O -0.94 4.70 10.61", "O -2.86 4.23 12.08", "C -1.43 6.45 12.52", "C -0.33 5.89 13.41", "C 0.17 6.95 14.40", "C 1.32 6.42 15.25", "H -2.32 6.80 13.08", "H -1.08 7.28 11.88", "H -0.69 5.01 13.96", "H 0.52 5.57 12.77", "H -0.67 7.27 15.04", "H 0.51 7.84 13.84", "H 1.02 5.53 15.82", "H 1.66 7.18 15.97", "H 2.18 6.16 14.62", "H -4.82 4.13 10.64", "H -3.03 1.05 10.49"]}, "run_times": ["rev-vdW-DF2 relaxation of a molecule in VASP, with the learned potential PET-MAD-S choosing the steps, 3 runs (18 atoms): 219 to 421 s each on 32 vCPUs (AMD EPYC, Intel Xeon).", "single points of a molecule in VASP, in rev-vdW-DF2, optB88-vdW, BEEF-vdW (18 atoms): 311 s on 32 vCPUs (AMD EPYC).", "single points of a molecule in VASP, in r²SCAN+rVV10 (18 atoms): 372 s on 32 vCPUs (AMD EPYC).", "search over packings with the learned potential PET-MAD-S and D3, 12 runs (60 to 90 atoms): 355 to 1,088 s each on 32 vCPUs (AMD EPYC, Intel Xeon).", "rev-vdW-DF2 relaxation in VASP, with the learned potential PET-MAD-S choosing the steps, 13 runs (54 to 90 atoms): 1,538 to 3,826 s each on 32 vCPUs (AMD EPYC, Intel Xeon).", "rev-vdW-DF2 relaxation in VASP, with the learned potential PET-MAD-S choosing the steps, 4 runs (36 atoms): 1,250 to 1,956 s each on 16 vCPUs (AMD EPYC, Intel Xeon).", "single points in VASP, in rev-vdW-DF2, optB88-vdW, BEEF-vdW, 7 runs (54 to 90 atoms): 2,111 to 4,570 s each on 32 vCPUs (AMD EPYC).", "single points in VASP, in r²SCAN+rVV10, 5 runs (36 to 90 atoms): 2,671 to 10,945 s each on 32 vCPUs (AMD EPYC, Intel Xeon).", "single points in VASP, in rev-vdW-DF2, with spin, 3 runs (54 to 90 atoms): 1,186 to 2,216 s each on 32 vCPUs (AMD EPYC, Intel Xeon).", "single points in VASP, in rev-vdW-DF2, optB88-vdW, BEEF-vdW, 2 runs (36 atoms): 2,293 to 3,758 s each on 16 vCPUs (AMD EPYC).", "search over packings with the learned potential PET-MAD-S and D3, 6 runs (48 to 54 atoms): 192 to 361 s each on 16 vCPUs (AMD EPYC, Intel Xeon)."]}